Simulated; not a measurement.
{"formula": "La2Cr2Ge2N", "space_group": "C2/m", "property": "magnetocrystalline anisotropy and orbital moments", "method": {"name": "r²SCAN with spin–orbit coupling, in the projected form, by second variation, summed by tetrahedra", "program": "dft", "known_error": "On 20 ferromagnetic metals in our tests, given their measured structures and orders, it had the measured easy direction for 16 and the anisotropy constant within a factor of two for 10, but another order can reverse its sign. r²SCAN has no unique form for spins that can tilt. On 60 random magnets with small cells, in the DFT code but with smearing, older PAW data and coarser k-meshes, the spin–orbit part in its multicollinear form, which we trust less, differed from the projected form's by a median of 21%, and had the other sign for 6. In the projected form, second variation came within 10% of self-consistent runs for 56 of the 58 of those that had both."}, "notes": ["These values belong to the calculated collinear order, which may well not be the real one, and another order would have others.", "The anisotropy is for 0 K, and includes the dipolar energy. We haven't tested the orbital moments against measurements.", "The remaining notes are on the crystal's structure and ground state.", "r²SCAN can give a metal moments that are too large, or that the real one lacks, and can choose the wrong order."], "structure": {"cell": {"a": 11.395, "b": 4.004, "c": 7.425, "beta": 127.16}, "sites": [["La", "4i", 0.4345, 0, 0.7166], ["Cr", "4i", 0.1995, 0, 0.0776], ["Ge", "4i", 0.1427, 0, 0.6795], ["N", "2a", 0, 0, 0]], "relaxed_in": "r²SCAN", "starting_structure": "a guess, made by putting other elements into a known structure and scaling its cell"}, "values": {"anisotropy_constant_MJ_per_m3": 0.13, "anisotropy_energy_meV_per_magnetic_atom": 0.054, "easy_axis": "[−0.30 0 1]", "hard_axis": "[0.78 0 1]", "direction_is_clear_of_the_k_point_error": true, "orbital_moments_μB": {"spins along [−0.30 0 1]": {"Cr": -0.024}, "spins along b": {"Cr": -0.027}}}, "ground_state": {"method": "r²SCAN", "program": "dft", "energy_above_hull_meV_per_atom": 6, "magnetic_order": "antiferromagnetic"}, "notes_on_the_results": {"notes": ["In the calculated order, spins are opposed in all of the Cr–Cr pairs at 2.87 Å and in all at 3.96 Å. The real crystal's pattern can be another.", "Spin–orbit coupling is added to the collinear state by second variation. In r²SCAN the spin moments within atomic spheres are Cr ±2.50, Ge ±0.05 μB.", "The easiest direction is [−0.30 0 1]. Spins along b cost 0.054 meV per magnetic atom more, and along [0.78 0 1], the hardest, 0.113. The barrier between the first two is K = 0.128 MJ/m³, to within about 0.018 from the k-points and how they are summed.", "In meV per magnetic atom, the energy along b less that along [−0.30 0 1] is made of +0.069 from spin–orbit coupling in second variation with smearing, +0.003 from removing the smearing and −0.017 from the dipolar fields between the atoms (without a sample's shape). Half the change in each element's spin–orbit energy is La +0.044, Cr +0.024, Ge −0.002, N +0.003. That splits what two elements cause together equally between them, and would add up to the first part if second order were exact.", "Orbital moments are means over a site's atoms, projected on orthogonalised (Löwdin) atomic orbitals, in second variation, and positive where parallel to the atom's spin.", "The dipolar part is summed over the spin density of the run without spin–orbit coupling. It leaves out each atom's field on itself, taking an atom to be all the points that lie nearest to it. With touching spheres as the atoms, it would be −0.018 meV per magnetic atom, in place of −0.017.", "In its projected form, r²SCAN sees the spin density only along the direction that is being tested, so a tilt of the spins away from that direction has no exchange field.", "The finest k-mesh has 8,100 points. The directions' energies are summed on it by tetrahedra, which have no smearing but converge more slowly with the k-mesh. The density, the spin and orbital moments and the elements' shares have a Gaussian smearing of 0.1 eV. The PAW data and the cutoff, of 561 eV, are the defaults of the DFT code."]}, "run_times": {"this_property": ["r²SCAN single point (7 atoms, 300 k-points, spin-polarised): 71 s on 4 vCPUs (Intel Xeon).", "NumPy and SciPy, dipolar sum over the spin density: 5 s on 4 vCPUs (Intel Xeon).", "r²SCAN single point with force-theorem magnetic anisotropy, continued from the converged state, 2 runs (7 atoms, 300 k-points, spin-polarised): 9.8 min (2,400-point k-mesh for the non-self-consistent bands) and 22 min (8,100-point k-mesh for the non-self-consistent bands) on 4 vCPUs (Intel Xeon).", "Together these used 2.2 vCPU-hours."]}}